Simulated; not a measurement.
{"formula": "Fr2CaBr2Cl2", "space_group": "I4/mmm", "property": "relaxed structure and formation energy", "method": {"name": "r²SCAN+rVV10", "program": "dft", "known_error": "On compounds with a large volume per atom in our tests, it missed measured formation enthalpies by 0.06 eV per atom and volumes by 1.7% on average."}, "notes": ["A learned potential took the relaxation's first steps, and DFT finished it. No distortion of lower symmetry was looked for, except any that an order of spins or orbitals brings, so the crystal may be unstable against one.", "The values with spin–orbit coupling rest on a further run, with no atom moved. All the others leave it out.", "The hull is built from a list of measured and predicted phases of these elements, in the same method. Most of those were relaxed by a learned potential and then loosely by DFT, which in a few left the potential's cell as it was.", "Our list of phases has no other structure of this formula, so none was compared.", "Nearly all the compounds of Fr from which the hull is built are copies of like elements' compounds, so a missing competing phase is likelier than usual.", "Francium has no stable isotope, so this crystal is radioactive.", "The gap of a halide in r²SCAN+rVV10 is typically 25 to 35% too narrow, by our tests.", "With spin–orbit coupling a gap in r²SCAN+rVV10 is usually too narrow, so it needn't be nearer the real one than the gap without."], "structure": {"cell": {"a": 5.394, "c": 18.174}, "sites": [["Fr", "4e", 0, 0, 0.36], ["Ca", "2a", 0, 0, 0], ["Br", "4e", 0, 0, 0.1587], ["Cl", "4c", 0, 0.5, 0]], "relaxed_in": "r²SCAN+rVV10", "before_relaxation": {"source": "a guess, made by putting other elements into another crystal's structure, with its cell estimated from like compounds, by learned potentials and a fit to DFT's volumes", "space_group": "I4/mmm", "cell": {"a": 5.479, "c": 18.437}, "sites": [["Fr", "4e", 0, 0, 0.3615], ["Ca", "2a", 0, 0, 0], ["Br", "4e", 0, 0, 0.1597], ["Cl", "4c", 0, 0.5, 0]]}}, "values": {"formation_energy_eV_per_atom": -2.38, "energy_above_hull_meV_per_atom": 0, "band_gap_eV": 5.03, "gap_is_direct": false, "least_direct_gap_eV": 5.09, "density_g_per_cm3": 4.5, "volume_Å3_per_atom": 37.77, "magnetic_order": "none", "formation_energy_with_spin_orbit_eV_per_atom": -2.379, "band_gap_with_spin_orbit_eV": 4.89, "least_direct_gap_with_spin_orbit_eV": 4.89, "dimensions_of_bonding": 3, "is_polar": false, "nearest_neighbours_Å": {"Ca–Cl": 2.7, "Ca–Br": 2.88, "Fr–Br": 3.66}, "neighbours": {"Fr": "5 Br (1 at 3.66 and 4 at 3.83 Å) and 4 Cl at 3.71 Å", "Ca": "4 Cl at 2.70 Å and 2 Br at 2.88 Å [CaCl₄Br₂ octahedron]", "Br": "1 Ca at 2.88 Å and 5 Fr (1 at 3.66 and 4 at 3.83 Å)", "Cl": "2 Ca at 2.70 Å (180° apart) and 4 Fr at 3.71 Å"}, "lowest_mixture_of_other_formulas": [{"formula": "Fr3Ca2Br2Cl5", "space_group": "I4/mmm", "share_of_atoms": 0.686, "formation_energy_eV_per_atom": -2.503, "structure_is_by_analogy": true}, {"formula": "FrBr", "space_group": "Pm-3m", "share_of_atoms": 0.171, "formation_energy_eV_per_atom": -1.992, "structure_is_by_analogy": true}, {"formula": "FrCaBr3", "space_group": "Pm-3m", "share_of_atoms": 0.143, "formation_energy_eV_per_atom": -2.239, "structure_is_by_analogy": true}], "energy_above_that_mixture_meV_per_atom": -2}, "notes_on_the_results": {"notes": ["Through its 2 Br and 4 Cl, Ca shares corners with 4 Ca (Ca–Cl–Ca 180°). That count leaves out Fr.", "The formation energy is relative to bcc Fr (a calculated form, as the solid has never been made), fcc Ca, solid Br₂ and Cl₂ molecules.", "The relaxed crystal is itself among the listed phases, one built by analogy with a form of Cs₂CaBr₂Cl₂.", "No moments survive from a start with parallel spins.", "The band gap is indirect, from the zone-boundary point k = (0.5, 0.5, 0) to Γ. The least direct gap lies at Γ. Here k is in the reciprocal axes of the conventional cell."]}, "run_times": {"relaxation_and_ground_state": ["The learned potential PET-MAD, first guess at the structure, which DFT may not use (7 atoms): 10 s on 4 vCPUs (Intel Xeon).", "r²SCAN+rVV10 single point, 2 runs (7 atoms): 24 s (32 k-points) and 39 s (36 k-points, spin-polarised) on 4 vCPUs (Intel Xeon).", "r²SCAN+rVV10 relaxation (7 atoms, 36 k-points, 7 steps): 2.2 min on 4 vCPUs (Intel Xeon).", "r²SCAN+rVV10 relaxation (7 atoms, 147 k-points, 3 steps): 25 s on 16 vCPUs (Intel Xeon).", "r²SCAN+rVV10 single point with band energies, 3 runs (7 atoms, 36 k-points): from 22 s (bands at 17 k-points) to 42 s (bands at 50 k-points) on 4 vCPUs (Intel Xeon), summing to 95 s.", "r²SCAN+rVV10+SOC single point with band energies, 2 runs (7 atoms, 32 k-points): 12 s (bands at 8 k-points) and 37 s (with a search for the band edges over many further k-points) on 16 vCPUs (AMD EPYC).", "Together these used 40 vCPU-minutes."]}}